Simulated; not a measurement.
{"property": "local vibrational modes of a defect", "host": "hexagonal La₂O₃", "formula": "La2O3", "defect": "N on a site of O paired with a vacancy of La", "symbol": "N_O–v_La", "charge": "+2", "space_group_of_the_host": "P-3m1", "series": ["Local modes of N on a site of O paired with another defect, in hexagonal La₂O₃", "Local modes of N_O–v_La in hexagonal La₂O₃, by charge", "Local modes of N_O–v_La(+2) across hosts"], "method": "Every value is calculated by DFT, and not measured, in the plane-wave PAW program VASP 6.6.1, and is in the meta-GGA r²SCAN unless it's under another method's name. The cell has 70 sites, on the lattice of r²SCAN in our DFT code, with one mean-value k-point, a cutoff of 500 eV and the PAW files La_GW, N_GW_new and O_GW_new. Its charge has a uniform background, and its forces no correction for that. Each run began with a rough one in PBEsol, from neutral atoms, whose mismatch in charge can set off a BRMIX warning there. The form and spin that it starts from were the lowest at this charge in HSE06, in a search of many sites, shapes and spins in our DFT code, on an earlier build, in which this charge is stable for some Fermi levels. That leaves out states whose carrier spreads into the host's bands. Such a search misses a lower form in about 4% of cases. r²SCAN relaxed that start, and moved the light atom (N#1) by ±0.02 Å along three axes. The other force constants began as the perfect supercell's in r²SCAN, with guessed springs for new bonds. Those that a local mode needs were then calculated, by further moves along it, until at least 95% of it lay along calculated moves. That analysis is by our own code. To compare methods, the screened hybrid HSE06 and the GGAs PBEsol and RPBE were each set to relax the defect in that cell, and to move it there along the highest of those modes, up to three (only the highest of a degenerate set), allowing for a small change in their shape. All keep that one lattice. Each method's own would change its values. There is no dispersion term, spin–orbit coupling, temperature or zero-point expansion of the lattice.", "lab_check": "For modes of heavier atoms, r²SCAN passed a check against 45 measured lines in semiconductors, with none in an oxide. It found no mode for one. Its harmonic values of the rest were 2.0% off on average and 9% at worst, and its changes between defects in one host were 8% off, with the right sign in 269 of the 270 that were over 3%. HSE06 was about 2% off, and PBEsol and RPBE 3 to 4% too low. Over both H and heavier atoms, 45 isotope shifts were 4.6% off. Most of the measured lines were read in abstracts, reviews and tables, and no mode in a gap of the host's bands was among them.", "known_error": "In 95 defects in oxides, nitrides and other crystals with wide gaps, a cell of about twice this size changed local modes by 0.5% on average and 2.6% at most, but for one that relaxed otherwise. A 2×2×2 k-mesh changed those of about 120 defects by 0.2% on average and 3% at most. Harder PAW files at 950 eV changed 115 defects' modes by 0.5% on average and 7% at most. Moving every atom changed three defects' by at most 0.2%. A mode near a band's edge can count as local in one cell and not in another, and one can be missed if it's weakly localised, above all in a gap, or if it lies mostly on a displaced neighbour. Under 1,000 cm⁻¹ HSE06's values, which come from its forces, are now and then rough. ", "definitions": "A local mode here lies outside the perfect crystal's phonon bands (over 1% above their top, or in a gap and 2.5% clear of them), and has at least 30% of its kinetic energy on the light atoms and their neighbours. The defect's other atoms may have modes of their own, which are given apart, and only where they were calculated and lie over 2% above the bands. The point group is that of the atoms within about 3 Å of the defect, to 0.05 Å. Modes that it makes degenerate are given as one, at their mean, since the cell's shape and its k-points can split them, and can lower the point group too. Wavenumbers are harmonic unless they're called anharmonic, and are for each element's commonest isotope. Whether a mode shows in infrared absorption or Raman scattering isn't calculated. A light atom's force constants and own wavenumbers are with every other atom held, along its three principal axes, and aren't lines of a spectrum. Its quartiles are those of the wavenumbers among which its kinetic energy along that axis is shared once all atoms move. Inside the host's bands these are rough, since they rest mostly on the perfect crystal's force constants, and are no sharp lines. A small v is a vacancy.", "structure_in_r²SCAN": {"shape": "One N lies between the sites, with 2 O at 1.25 to 1.27 Å and 1 La at 3.20 Å. A 7-fold site of La is empty, 1.23 Å from the N. A 4-fold site of O is empty, 2.10 Å from the N. The two empty sites are 2.37 Å apart.", "point_group": "C1", "atoms_Å": {"N#1": "0.000 0.000 0.000", "O#2": "0.649 -1.028 -0.286", "O#3": "-0.640 -0.098 1.098", "La#4": "1.317 -1.502 2.501"}, "largest_force_left_eV/Å": 0.006}, "electrons_in_r²SCAN": {"net_spin_μB": 0, "least_gap_within_one_spin_at_the_k_point_eV": 1.94, "energies_of_other_net_spins_above_it_unrelaxed_eV": {"2 μB": 2.11}}, "top_of_the_host's_phonon_bands_in_r²SCAN": "552 cm⁻¹, from the force constants of a perfect cell of 120 sites. Those lack the long-range field of the longest longitudinal optical waves, which may lie higher, or in a gap. Without that field a gap among the optical bands can also close, and a mode in it then isn't listed.", "local_modes": [{"r²SCAN_wavenumber_cm⁻¹": 1347, "degeneracy": 1, "lies": "144% above the host's phonon bands", "motion": "It mainly stretches O#2–N#1.", "shares_of_its_kinetic_energy": {"N#1": 0.52, "O#2": 0.39, "O#3": 0.09}, "moves_for_a_longest_of_1": {"N#1": "-0.27 0.93 -0.24", "O#2": "0.38 -0.70 -0.12", "O#3": "-0.16 -0.11 0.33"}, "changes_of_bonds_with_those_moves": {"N#1–O#2": 1.65, "N#1–O#3": 0.52, "N#1–La#4": 0.74}, "direction_of_N#1's_move": "76° from the c axis", "isotopes_in_r²SCAN": [{"change": "¹⁵N in place of ¹⁴N at N#1", "wavenumber_cm⁻¹": 1324, "shift_cm⁻¹": -23.5}, {"change": "¹⁸O in place of ¹⁶O at O#2", "wavenumber_cm⁻¹": 1319, "shift_cm⁻¹": -28.4}], "by_method_cm⁻¹": {"r²SCAN": 1347, "HSE06": 1447, "PBEsol": 1322, "RPBE": 1300}, "methods'_range_as_%_of_their_mean": 10.8}, {"r²SCAN_wavenumber_cm⁻¹": 1194, "degeneracy": 1, "lies": "116% above the host's phonon bands", "motion": "It mainly stretches O#3–N#1.", "shares_of_its_kinetic_energy": {"N#1": 0.63, "O#3": 0.32, "O#2": 0.05}, "moves_for_a_longest_of_1": {"N#1": "0.57 -0.11 -0.82", "O#2": "-0.14 0.19 0.13", "O#3": "-0.34 -0.10 0.56"}, "changes_of_bonds_with_those_moves": {"N#1–O#2": -0.83, "N#1–O#3": 1.64, "N#1–La#4": 0.35}, "direction_of_N#1's_move": "35° from the c axis", "isotopes_in_r²SCAN": [{"change": "¹⁵N in place of ¹⁴N at N#1", "wavenumber_cm⁻¹": 1169, "shift_cm⁻¹": -25.1}, {"change": "¹⁸O in place of ¹⁶O at O#3", "wavenumber_cm⁻¹": 1173, "shift_cm⁻¹": -21.7}], "by_method_cm⁻¹": {"r²SCAN": 1194, "HSE06": 1303, "PBEsol": 1190, "RPBE": 1142}, "methods'_range_as_%_of_their_mean": 13.3}, {"r²SCAN_wavenumber_cm⁻¹": 829, "degeneracy": 1, "lies": "50% above the host's phonon bands", "shares_of_its_kinetic_energy": {"O#3": 0.43, "O#2": 0.38, "N#1": 0.18}, "moves_for_a_longest_of_1": {"N#1": "-0.01 0.60 -0.36", "O#2": "-0.57 0.12 0.74", "O#3": "0.57 -0.67 -0.48"}, "changes_of_bonds_with_those_moves": {"N#1–O#2": -0.15, "N#1–O#3": -0.3, "N#1–La#4": 0.57}, "isotopes_in_r²SCAN": [{"change": "¹⁵N in place of ¹⁴N at N#1", "wavenumber_cm⁻¹": 824, "shift_cm⁻¹": -5.4}], "by_method_cm⁻¹": {"r²SCAN": 829, "HSE06": 853, "PBEsol": 804, "RPBE": 795}, "methods'_range_as_%_of_their_mean": 7.0}], "light_atoms_in_r²SCAN": [{"atom": "N#1", "neighbours_Å": {"O#2": 1.249, "O#3": 1.274, "La#4": 3.2}, "principal_axes": [{"axis": "0.29 -0.94 0.21", "force_constant_eV/Å²": 55.2, "own_wavenumber_cm⁻¹": 1035, "quartiles_cm⁻¹": [150, 1350, 1350]}, {"axis": "-0.54 0.02 0.84", "force_constant_eV/Å²": 47.2, "own_wavenumber_cm⁻¹": 958, "quartiles_cm⁻¹": [180, 1190, 1190]}, {"axis": "0.79 0.35 0.50", "force_constant_eV/Å²": 1.66, "own_wavenumber_cm⁻¹": 179, "quartiles_cm⁻¹": [160, 170, 210]}]}], "bonds_by_method_Å": {"mean from N#1 to O#2 and O#3": {"r²SCAN": 1.262, "HSE06": 1.247, "PBEsol": 1.266, "RPBE": 1.275}}, "host_crystal": {"primitive_cell_Å": ["3.9352 0.0000 0.0000", "-1.9676 3.4080 0.0000", "0.0000 0.0000 6.1270"], "supercell_matrices": {"70 sites": [[2, -1, 0], [-1, -3, -1], [1, 3, -1]]}}, "run_times": ["r²SCAN relaxation, force constants and local modes, in VASP, in the small cell (69 atoms): 7,157 s on 16 vCPUs (Intel Xeon).", "HSE06 relaxation and displacements, in VASP, in the small cell (69 atoms): 9,435 s on 32 vCPUs (Intel Xeon).", "PBEsol relaxation and displacements, in VASP, in the small cell (69 atoms): 2,291 s on 16 vCPUs (AMD EPYC).", "RPBE relaxation and displacements, in VASP, in the small cell (69 atoms): 1,977 s on 16 vCPUs (AMD EPYC).", "r²SCAN single point at another spin, in VASP, in the small cell (69 atoms): 620 s on 16 vCPUs (AMD EPYC)."]}